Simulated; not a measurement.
{"material": "P6₃/mmc Ti₂GaN(10-10) on I4₁/amd ZrSiO₄(100)", "family": "metals on semiconductors and insulators", "design": {"substrate": "ZrSiO4", "film": "Ti2GaN", "fit": 1}, "method": "One abrupt interface between two stoichiometric slabs in vacuum, at 0 K, with the film strained to the substrate. Indices are on the axes of each space group's standard setting. Each crystal was relaxed beforehand in r²SCAN+rVV10 in VASP. The learned potential PET-MAD ranked its faces and endings, and with D3 chose the arrangement, and but for magnetic metals and some other magnets set the film's thinning and inner displacements and each slab's far face, which DFT holds as they are. r²SCAN+rVV10 in our DFT code (PAW, 480 eV, dipole correction) relaxed up to 6 Å on each side of the interface, and the same atoms of each slab alone, for up to three pairs of endings. The values are those of the pair with the highest work of separation less the cost of its two cuts, which is the potential's less what the bare slabs gain in DFT. Band edges are those of the unstrained bulk crystals in HSE06, plus any spin–orbit shift from r²SCAN in VASP, lined up by the atoms' potentials in each slab's middle, and followed to the interface along any field there.", "check_against_measurements": {"summary": "The barriers were compared with published measurements on 249 pairs, whatever face was measured and with a pair's two barriers related by its measured gap, and were 0.45 eV off for electrons and 0.53 for holes (root mean square), with the largest misses on wide gaps. Their differences between two substrates under one metal beat predicting none, though for electrons only narrowly without the gaps of over 5 eV, but those between two metals on one substrate didn't: they were 0.44 eV off against 0.38, though 70% of those measured at 0.2 eV or more had the right sign. The works were compared with those of 62 pairs, mostly from liquid drops on ceramics or glass and then raised by 28% (the median by which the solid metals' calculated surface energies exceed their liquids' measured surface tensions), and were 0.76 J/m² too high on average, most of all on nitrides, SiC and diamond, and their differences were worse than predicting none (1.04 against 0.54 J/m²). The dipole is unchecked. Where two metals' barriers were calculated to differ by 0.65 eV or more, the measured difference was typically a third of that, so a ranking of metals is the calculation's, and may not hold in real contacts. The 25 electron barriers that were calculated at 0.6 eV or less, with 1.5 eV or more for holes, were 0.5 eV too low on average. About a fifth of the library was added after this comparison: most of its magnets, ordered alloys and semimetals, every crystal of over 24 atoms, and those with Pr, Nd or a noble gas. Eleven electron barriers with those metals, seven of them Cr's, were then 0.77 eV off, or 0.43 without Cr on BN, which was 2.2 eV too low. Three more were stopped unfinished.", "properties": {"electron barrier": {"bar": "missed, with an error in a change of substrate of 0.63 eV, against a bar of 0.40 and 1.31 for predicting no change", "least_change_taken_as_resolved": "0.65 eV"}, "hole barrier": {"bar": "missed, with an error in a change of substrate of 0.80 eV, against a bar of 0.40 and 1.71 for predicting no change", "least_change_taken_as_resolved": "0.8 eV"}}, "failed": {"a barrier's change between two metals on one substrate": "an error of 0.44 eV, against a bar of 0.40 and 0.38 for predicting no change", "work of separation": "an error in a change of 1.04 J/m², against a bar of 0.45 and 0.54 for predicting no change"}}, "known_limit": "Against measurements of liquid metals on crystals with a gap, this method's works of separation did worse than predicting no change. They are those of ideal, clean faces, and can be many times the measured ones, above all on diamond, SiC and nitrides.", "warnings": ["Nothing tests how far the two crystals would react in time, or whether this interface could be grown. Other faces, endings or oxygen contents can give very different values."], "substrate": {"formula": "ZrSiO4", "space_group": "I4_1/amd", "lattice_lengths_A": [6.605, 6.605, 5.99], "face": "(100)", "cells_in_the_ending": 1, "outer_planes_before_relaxing": "O₂, Zr₂Si₂O₄ at 1.2 Å, O₂ at 2.4 Å", "on_the_relaxed_bare_face": "each element's outermost atom lies at a depth of 0.0 Å for O, 1.1 Å for Si and 1.2 Å for Zr", "hse06_gap_eV": 6.49, "r2scan_rvv10_gap_without_spin_orbit_coupling_eV": 5.27, "spin_orbit_coupling_included": true, "bare_ionisation_energy_eV": 9.01, "bare_electron_affinity_eV": 2.52}, "film": {"formula": "Ti2GaN", "space_group": "P6_3/mmc", "lattice_lengths_A": [2.993, 2.993, 13.243], "face": "(10-10)", "cells_in_the_ending": 1, "outer_planes_before_relaxing": "Ga, Ti₂ at 0.9 Å, N₂ at 1.7 Å, Ti₂Ga at 2.6 Å", "on_the_relaxed_bare_face": "each element's outermost atom lies at a depth of 0.0 Å for Ga, 0.8 Å for Ti and 1.5 Å for N", "note": "The lattice lengths are the unstrained crystal's, and the bare levels the strained film's.", "bare_work_function_eV": 4.01}, "fit": "2 cells of Ti₂GaN(10-10) on 2 of ZrSiO₄(100), with [1-210] along [001], in 79.1 Å² and 224 atoms; the film is strained by +0.1% and −0.2% in the plane and +0.4% along its normal", "values": {"electron_barrier_eV": 1.35, "hole_barrier_eV": 5.14, "work_of_separation_J_per_m2": 0.76, "shortest_distance_across_A": 1.97, "interface_dipole_eV": 0.15}, "standard_errors": {}, "definitions": {"electron_barrier_eV": "The substrate's conduction edge less the Fermi level.", "hole_barrier_eV": "The Fermi level less the substrate's valence edge.", "work_of_separation_J_per_m2": "The energy to part the interface into two relaxed slabs, with the film still strained.", "shortest_distance_across_A": "The shortest distance between an atom of the substrate and one of the film.", "interface_dipole_eV": "How far joining raises the film's levels against the substrate's, from where a common vacuum level puts them."}, "search": ["the learned potential PET-MAD, with D3's dispersion, relaxed 32 placings, and has a work of separation of 1.13 J/m² for this one", "ZrSiO₄ ends, before relaxing and in one cell of its face, in O₂, Zr₂Si₂O₄ at 1.2 Å, O₂ at 2.4 Å", "Ti₂GaN ends, before relaxing and in one cell of its face, in Ga, Ti₂ at 0.9 Å, N₂ at 1.7 Å, Ti₂Ga at 2.6 Å"], "other_endings": [], "bonding": "shortest distance across 1.97 Å (Ti–O, the film's atom first); contacts within 1.17 times their covalent radii and 0.7 Å of both atoms' shortest: Ti–O 3.8 per nm² at 1.97–2.41 Å, Ga–Zr 1.3 per nm² at 3.16 Å, Ti–Zr 2.5 per nm² at 3.47–3.51 Å", "structure": {"cell_A": [[5.99, 0.0, 0.0], [0.0, 13.211, 0.0], [0.0, 0.0, 48.0]], "symbols": "O O Zr Zr Si Si O O O O O O O O Zr Zr Si Si O O O O O O O O Zr Zr Si Si O O O O O O O O Zr Zr Si Si O O O O O O O O Zr Zr Si Si O O O O O O O O Zr Zr Si Si O O O O O O O O Zr Zr Si Si O O O O O O O O Zr Zr Si Si O O O O O O O O Zr Zr Si Si O O O O O O O O Zr Zr Si Si O O O O O O O O Zr Zr Si Si O O O O O O O O Zr Zr Si Si O O O O O O Ga Ti Ti N N Ti Ti Ga Ti Ti Ga N N Ti Ti Ga Ti Ti Ga N N Ti Ti Ga Ti Ti Ga N N Ti Ti Ga Ti Ti Ga N N Ti Ti Ga Ga Ti Ti N N Ti Ti Ga Ti Ti Ga N N Ti Ti Ga Ti Ti Ga N N Ti Ti Ga Ti Ti Ga N N Ti Ti Ga Ti Ti Ga N N Ti Ti Ga", "substrate_atoms": 144, "positions_from_the_learned_potential_A": [[4.75, 3.3, 7.33], [5.73, 13.21, 7.33], [1.43, 13.21, 8.55], [3.07, 3.3, 8.55], [5.96, 3.3, 8.39], [4.52, 13.21, 8.39], [1.11, 2.11, 8.38], [3.39, 1.19, 8.38], [1.11, 4.49, 8.38], [3.39, 5.41, 8.38], [5.5, 13.21, 9.74], [4.98, 3.3, 9.74], [1.9, 13.21, 10.59], [2.59, 3.3, 10.59], [4.51, 3.3, 11.8], [5.97, 13.21, 11.8], [2.99, 13.21, 11.81], [1.51, 3.3, 11.81], [4.06, 5.38, 11.81], [0.44, 4.52, 11.81], [4.06, 1.22, 11.81], [0.44, 2.08, 11.81], [2.57, 3.3, 13.03], [1.92, 0.0, 13.03], [4.92, 3.3, 13.89], [5.57, 0.0, 13.89], [1.5, 0.0, 15.11], [2.99, 3.3, 15.11], [0.0, 3.3, 15.11], [4.49, 0.0, 15.11], [1.07, 2.08, 15.11], [3.42, 1.22, 15.11], [1.07, 4.52, 15.11], [3.42, 5.39, 15.11], [5.57, 0.0, 16.33], [4.92, 3.3, 16.33], [1.92, 0.0, 17.19], [2.57, 3.3, 17.19], [4.49, 3.3, 18.41], [0.0, 0.0, 18.41], [2.99, 0.0, 18.41], [1.5, 3.3, 18.41], [4.07, 5.39, 18.41], [0.42, 4.52, 18.41], [4.07, 1.22, 18.41], [0.42, 2.08, 18.41], [2.57, 3.3, 19.63], [1.92, 0.0, 19.63], [4.92, 3.3, 20.5], [5.57, 0.0, 20.5], [1.53, 0.01, 21.68], [3.01, 3.3, 21.66], [0.01, 3.3, 21.7], [4.51, 13.2, 21.71], [1.08, 2.08, 21.71], [3.44, 1.21, 21.73], [1.08, 4.52, 21.71], [3.42, 5.39, 21.72], [5.59, 13.2, 22.95], [4.95, 3.3, 22.94], [1.98, 0.01, 23.82], [2.56, 3.26, 23.76], [4.47, 3.33, 24.98], [0.08, 0.0, 24.97], [2.96, 0.02, 25.15], [1.51, 3.31, 24.99], [4.06, 5.43, 24.9], [0.48, 4.56, 25.03], [4.11, 1.2, 25.17], [0.39, 2.13, 25.13], [2.62, 3.3, 26.17], [2.08, 6.95, 26.14], [4.75, 9.91, 7.33], [5.73, 6.6, 7.33], [1.43, 6.6, 8.55], [3.07, 9.91, 8.55], [5.96, 9.91, 8.39], [4.52, 6.6, 8.39], [1.11, 8.72, 8.38], [3.39, 7.79, 8.38], [1.11, 11.1, 8.38], [3.39, 12.02, 8.38], [5.5, 6.6, 9.74], [4.98, 9.91, 9.74], [1.9, 6.6, 10.59], [2.59, 9.91, 10.59], [4.51, 9.91, 11.8], [5.97, 6.61, 11.8], [2.99, 6.6, 11.81], [1.51, 9.91, 11.81], [4.06, 11.99, 11.81], [0.44, 11.13, 11.81], [4.06, 7.83, 11.81], [0.44, 8.69, 11.81], [2.57, 9.91, 13.03], [1.92, 6.61, 13.03], [4.92, 9.91, 13.89], [5.57, 6.61, 13.89], [1.5, 6.61, 15.11], [2.99, 9.91, 15.11], [0.0, 9.91, 15.11], [4.49, 6.61, 15.11], [1.07, 8.69, 15.11], [3.42, 7.82, 15.11], [1.07, 11.13, 15.11], [3.42, 11.99, 15.11], [5.57, 6.61, 16.33], [4.92, 9.91, 16.33], [1.92, 6.61, 17.19], [2.57, 9.91, 17.19], [4.49, 9.91, 18.41], [0.0, 6.61, 18.41], [2.99, 6.61, 18.41], [1.5, 9.91, 18.41], [4.07, 11.99, 18.41], [0.42, 11.13, 18.41], [4.07, 7.82, 18.41], [0.42, 8.69, 18.41], [2.57, 9.91, 19.63], [1.92, 6.61, 19.63], [4.92, 9.91, 20.5], [5.57, 6.61, 20.5], [1.48, 6.6, 21.64], [2.96, 9.91, 21.69], [5.98, 9.92, 21.71], [4.48, 6.61, 21.69], [1.05, 8.7, 21.73], [3.42, 7.84, 21.72], [1.07, 11.13, 21.73], [3.44, 11.98, 21.74], [5.57, 6.6, 22.9], [4.93, 9.95, 22.97], [1.89, 6.66, 23.74], [2.46, 9.9, 23.91], [4.47, 9.94, 24.98], [0.03, 6.63, 24.92], [3.05, 6.7, 24.87], [1.54, 9.88, 25.27], [4.08, 12.01, 25.19], [0.43, 11.09, 25.24], [4.17, 7.86, 24.77], [0.34, 8.73, 25.57], [2.79, 9.71, 26.32], [1.77, 0.02, 26.23], [1.5, 12.28, 40.67], [5.99, 1.19, 39.82], [5.99, 10.15, 39.82], [1.49, 8.95, 39.2], [1.49, 2.39, 39.2], [5.99, 3.47, 38.28], [5.99, 7.87, 38.28], [5.99, 12.28, 38.18], [4.49, 1.23, 37.37], [4.48, 10.11, 37.37], [4.49, 5.67, 37.57], [5.98, 8.94, 36.53], [5.99, 2.41, 36.53], [1.49, 3.54, 35.67], [1.49, 7.8, 35.67], [1.49, 12.28, 35.7], [5.99, 1.23, 34.83], [5.98, 10.12, 34.83], [5.98, 5.67, 34.83], [1.49, 8.98, 33.96], [1.49, 2.37, 33.96], [5.99, 3.52, 33.1], [5.98, 7.84, 33.07], [0.0, 12.27, 33.05], [4.49, 1.2, 32.27], [4.49, 10.14, 32.24], [4.49, 5.69, 32.33], [0.0, 9.0, 31.35], [0.01, 2.33, 31.41], [1.49, 3.54, 30.56], [1.5, 7.81, 30.43], [1.5, 12.28, 30.37], [0.01, 1.27, 29.67], [5.98, 10.11, 29.63], [5.85, 5.68, 29.99], [4.49, 9.1, 28.66], [4.5, 2.34, 28.8], [5.97, 3.51, 28.11], [5.98, 8.0, 27.9], [4.62, 5.74, 27.53], [4.49, 12.28, 40.67], [2.99, 1.19, 39.82], [2.99, 10.15, 39.82], [4.49, 8.95, 39.2], [4.49, 2.39, 39.2], [2.99, 3.47, 38.28], [2.99, 7.87, 38.28], [2.99, 12.28, 38.18], [1.49, 1.23, 37.37], [1.49, 10.11, 37.37], [1.5, 5.67, 37.57], [2.99, 8.94, 36.53], [2.99, 2.41, 36.53], [4.49, 3.54, 35.67], [4.49, 7.8, 35.67], [4.49, 12.28, 35.7], [2.99, 1.23, 34.83], [2.99, 10.12, 34.83], [2.99, 5.67, 34.83], [4.49, 8.98, 33.96], [4.49, 2.37, 33.96], [2.99, 3.53, 33.1], [2.99, 7.84, 33.07], [2.99, 12.27, 33.05], [1.5, 1.21, 32.26], [1.49, 10.13, 32.24], [1.49, 5.69, 32.28], [2.98, 9.01, 31.35], [2.98, 2.33, 31.4], [4.49, 3.48, 30.6], [4.48, 7.89, 30.46], [4.49, 12.29, 30.35], [2.99, 1.28, 29.65], [2.99, 10.11, 29.62], [3.13, 5.68, 29.94], [1.48, 9.08, 28.71], [1.5, 2.36, 28.78], [3.04, 3.52, 28.06], [2.96, 8.06, 27.78], [1.49, 5.71, 28.03]], "relaxed_positions_A": [[4.75, 3.3, 7.33], [5.73, 13.21, 7.33], [1.43, 13.21, 8.55], [3.07, 3.3, 8.55], [5.96, 3.3, 8.39], [4.52, 13.21, 8.39], [1.11, 2.11, 8.38], [3.39, 1.19, 8.38], [1.11, 4.49, 8.38], [3.39, 5.41, 8.38], [5.5, 13.21, 9.74], [4.98, 3.3, 9.74], [1.9, 13.21, 10.59], [2.59, 3.3, 10.59], [4.51, 3.3, 11.8], [5.97, 13.21, 11.8], [2.99, 13.21, 11.81], [1.51, 3.3, 11.81], [4.06, 5.38, 11.81], [0.44, 4.52, 11.81], [4.06, 1.22, 11.81], [0.44, 2.08, 11.81], [2.57, 3.3, 13.03], [1.92, 0.0, 13.03], [4.92, 3.3, 13.89], [5.57, 0.0, 13.89], [1.5, 0.0, 15.11], [2.99, 3.3, 15.11], [0.0, 3.3, 15.11], [4.49, 0.0, 15.11], [1.07, 2.08, 15.11], [3.42, 1.22, 15.11], [1.07, 4.52, 15.11], [3.42, 5.39, 15.11], [5.57, 0.0, 16.33], [4.92, 3.3, 16.33], [1.92, 0.0, 17.19], [2.57, 3.3, 17.19], [4.49, 3.3, 18.41], [0.0, 0.0, 18.41], [2.99, 0.0, 18.41], [1.5, 3.3, 18.41], [4.07, 5.39, 18.41], [0.42, 4.52, 18.41], [4.07, 1.22, 18.41], [0.42, 2.08, 18.41], [2.57, 3.3, 19.63], [1.92, 0.0, 19.63], [4.92, 3.3, 20.5], [5.57, 0.0, 20.5], [1.53, 0.01, 21.72], [3.01, 3.31, 21.71], [0.01, 3.3, 21.71], [4.51, 13.21, 21.73], [1.08, 2.08, 21.71], [3.44, 1.22, 21.72], [1.08, 4.52, 21.69], [3.42, 5.4, 21.71], [5.6, 13.2, 22.95], [4.93, 3.31, 22.93], [2.0, 0.01, 23.81], [2.56, 3.26, 23.77], [4.47, 3.34, 25.02], [0.07, 0.02, 25.0], [2.97, 0.03, 25.15], [1.5, 3.32, 24.99], [4.06, 5.43, 24.92], [0.48, 4.58, 24.96], [4.12, 1.21, 25.18], [0.38, 2.15, 25.09], [2.61, 3.25, 26.16], [2.06, 6.96, 26.13], [4.75, 9.91, 7.33], [5.73, 6.6, 7.33], [1.43, 6.6, 8.55], [3.07, 9.91, 8.55], [5.96, 9.91, 8.39], [4.52, 6.6, 8.39], [1.11, 8.72, 8.38], [3.39, 7.79, 8.38], [1.11, 11.1, 8.38], [3.39, 12.02, 8.38], [5.5, 6.6, 9.74], [4.98, 9.91, 9.74], [1.9, 6.6, 10.59], [2.59, 9.91, 10.59], [4.51, 9.91, 11.8], [5.97, 6.61, 11.8], [2.99, 6.6, 11.81], [1.51, 9.91, 11.81], [4.06, 11.99, 11.81], [0.44, 11.13, 11.81], [4.06, 7.83, 11.81], [0.44, 8.69, 11.81], [2.57, 9.91, 13.03], [1.92, 6.61, 13.03], [4.92, 9.91, 13.89], [5.57, 6.61, 13.89], [1.5, 6.61, 15.11], [2.99, 9.91, 15.11], [0.0, 9.91, 15.11], [4.49, 6.61, 15.11], [1.07, 8.69, 15.11], [3.42, 7.82, 15.11], [1.07, 11.13, 15.11], [3.42, 11.99, 15.11], [5.57, 6.61, 16.33], [4.92, 9.91, 16.33], [1.92, 6.61, 17.19], [2.57, 9.91, 17.19], [4.49, 9.91, 18.41], [0.0, 6.61, 18.41], [2.99, 6.61, 18.41], [1.5, 9.91, 18.41], [4.07, 11.99, 18.41], [0.42, 11.13, 18.41], [4.07, 7.82, 18.41], [0.42, 8.69, 18.41], [2.57, 9.91, 19.63], [1.92, 6.61, 19.63], [4.92, 9.91, 20.5], [5.57, 6.61, 20.5], [1.49, 6.6, 21.69], [2.98, 9.92, 21.73], [5.99, 9.93, 21.71], [4.49, 6.62, 21.71], [1.07, 8.71, 21.74], [3.43, 7.84, 21.71], [1.08, 11.14, 21.7], [3.44, 12.0, 21.72], [5.59, 6.59, 22.9], [4.92, 9.98, 22.94], [1.93, 6.64, 23.74], [2.53, 10.0, 23.85], [4.5, 9.93, 24.99], [0.06, 6.66, 24.97], [3.06, 6.71, 24.89], [1.57, 9.92, 25.18], [4.09, 12.02, 25.21], [0.44, 11.12, 25.24], [4.17, 7.87, 24.72], [0.41, 8.76, 25.16], [2.76, 9.72, 26.28], [1.76, 0.07, 26.22], [1.38, 12.25, 40.79], [5.87, 1.16, 39.94], [5.86, 10.13, 39.94], [1.37, 8.92, 39.32], [1.37, 2.36, 39.32], [5.86, 3.45, 38.4], [5.86, 7.84, 38.4], [5.86, 12.25, 38.3], [4.36, 1.2, 37.5], [4.36, 10.08, 37.5], [4.37, 5.65, 37.7], [5.86, 8.91, 36.66], [5.86, 2.38, 36.66], [1.37, 3.51, 35.79], [1.37, 7.78, 35.79], [1.37, 12.25, 35.83], [5.86, 1.2, 34.95], [5.86, 10.09, 34.95], [5.86, 5.64, 34.95], [1.37, 8.95, 34.08], [1.37, 2.34, 34.08], [5.86, 3.49, 33.21], [5.86, 7.81, 33.19], [-0.12, 12.24, 33.19], [4.36, 1.16, 32.38], [4.36, 10.11, 32.37], [4.36, 5.65, 32.42], [-0.13, 8.98, 31.47], [-0.12, 2.3, 31.5], [1.37, 3.51, 30.63], [1.37, 7.77, 30.57], [1.36, 12.24, 30.61], [-0.12, 1.18, 29.8], [5.85, 10.1, 29.76], [5.75, 5.64, 30.04], [4.34, 9.06, 28.82], [4.37, 2.22, 28.9], [5.85, 3.4, 28.25], [5.81, 7.84, 28.23], [4.55, 5.64, 27.55], [4.37, 12.25, 40.79], [2.87, 1.16, 39.94], [2.87, 10.13, 39.94], [4.36, 8.92, 39.32], [4.36, 2.36, 39.32], [2.87, 3.45, 38.4], [2.87, 7.84, 38.4], [2.87, 12.25, 38.3], [1.37, 1.2, 37.5], [1.37, 10.08, 37.5], [1.37, 5.65, 37.7], [2.87, 8.91, 36.66], [2.87, 2.38, 36.66], [4.36, 3.51, 35.79], [4.36, 7.78, 35.79], [4.36, 12.25, 35.83], [2.87, 1.2, 34.95], [2.86, 10.09, 34.95], [2.87, 5.64, 34.95], [4.36, 8.95, 34.08], [4.36, 2.34, 34.08], [2.87, 3.48, 33.2], [2.86, 7.82, 33.19], [2.86, 12.24, 33.2], [1.38, 1.18, 32.38], [1.37, 10.1, 32.36], [1.39, 5.65, 32.38], [2.85, 8.99, 31.47], [2.86, 2.3, 31.5], [4.36, 3.44, 30.69], [4.34, 7.85, 30.63], [4.36, 12.24, 30.58], [2.86, 1.19, 29.77], [2.84, 10.09, 29.73], [3.0, 5.65, 29.92], [1.34, 9.05, 28.81], [1.39, 2.24, 28.88], [2.93, 3.42, 28.1], [2.84, 7.96, 27.92], [1.33, 5.6, 28.0]], "largest_force_eV_per_A": 0.07}, "run_times": ["structure search with the learned potential PET-MAD and D3 (224 atoms): 972 s on 16 vCPUs (AMD EPYC).", "r²SCAN+rVV10 potentials and edges of a bulk crystal in our DFT code (12 atoms): 5 s on 16 vCPUs (AMD EPYC).", "HSE06 band edges of a bulk crystal in our DFT code (12 atoms): 9 s on 16 vCPUs (AMD EPYC).", "r²SCAN+rVV10 relaxation of a slab in our DFT code, 3 runs (80 to 224 atoms): 171 to 1,343 s each on 16 vCPUs (AMD EPYC, Intel Xeon).", "r²SCAN+rVV10 single point of a slab in our DFT code (224 atoms): 391 s on 60 vCPUs (Intel Xeon).", "r²SCAN+rVV10 single point of a slab in our DFT code, 2 runs (80 to 144 atoms): 108 to 190 s each on 16 vCPUs (AMD EPYC)."]}